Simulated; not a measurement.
{"formula": "Sc10Ge3Si3", "space_group": "P-62m", "property": "magnetic ground state among collinear orders", "method": {"name": "r²SCAN", "program": "dft", "known_error": "On metals with no moment on V to Ni or in an f shell in our tests, it told rightly whether a magnet has a net moment or is an antiferromagnet in 4 of 7, gave moments to 7 of 18 that have no magnetic order, and made weak magnets' moments several times too large. Its competing phases and elements may have used any of our builds. Put on one zero, their energies agreed within 0.13 meV per atom in nine of ten, but about one magnetic run in fifty ended in another state."}, "structure": {"cell": {"a": 7.91, "c": 5.869}, "sites": [["Sc", "3f", 0.2415, 0, 0], ["Sc", "3g", 0.7585, 0, 0.5], ["Sc", "4h", "1/3", "2/3", 0.2529], ["Ge", "3f", 0.606, 0, 0], ["Si", "3g", 0.3934, 0, 0.5]], "relaxed_in": "r²SCAN", "starting_structure": "a guess, made by putting other elements into another crystal's structure, and relaxing or resizing it with learned potentials"}, "values": {"magnetic_order": "none", "kind_of_order_is_decided_in_this_method": true, "net_moment_μB_per_formula_unit": 0.0}, "ground_state": {"method": "r²SCAN", "program": "dft", "energy_above_hull_meV_per_atom": 0}, "notes_on_the_results": {"notes": ["No lower state came from starting with parallel or opposed spins."]}}